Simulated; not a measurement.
{"material": "P-3m1 BaMg₂Sb₂(10-11) on Pbcn AlTaO₄(010)", "family": "junctions of semiconductors and insulators", "design": {"substrate": "AlTaO4", "film": "BaMg2Sb2", "fit": 1}, "method": "One abrupt interface between two stoichiometric slabs in vacuum, at 0 K, with the film strained to the substrate. Indices are on the axes of each space group's standard setting. Each crystal was relaxed beforehand in r²SCAN+rVV10 in VASP. The learned potential PET-MAD ranked its faces and endings, and with D3 chose the arrangement, and but for magnetic metals and some other magnets set the film's thinning and inner displacements and each slab's far face, which DFT holds as they are. r²SCAN+rVV10 in our DFT code (PAW, 480 eV, dipole correction) relaxed up to 6 Å on each side of the interface, and the same atoms of each slab alone, for up to three pairs of endings. The values are those of the pair with the highest work of separation less the cost of its two cuts, which is the potential's less what the bare slabs gain in DFT. Band edges are those of the unstrained bulk crystals in HSE06, plus any spin–orbit shift from r²SCAN in VASP, lined up by the atoms' potentials in each slab's middle, and followed to the interface along any field there.", "check_against_measurements": {"summary": "The valence offsets were compared with published measurements on 103 pairs, whatever face was measured, and the conduction offsets on 40, many of them derived from measured gaps. They were 0.91 and 0.93 eV off (root mean square). Half of the valence offsets were within 0.38 eV, but 19 missed by over 1 eV, and the worst by 3.9 eV. Sorted afterwards, those with a face that is said to be made neutral by a partly filled plane, or with a warning of a field, did no better than predicting no change, and those with a gap of over 6 eV were about 1.2 eV off. The work and the dipole are unchecked. About a fifth of the library was added after this comparison: most of its magnets, ordered alloys and semimetals, every crystal of over 24 atoms, and those with Pr, Nd or a noble gas.", "properties": {"valence offset": {"bar": "missed, with a mean error in a change of 0.92 eV, against a bar of 0.35 and 1.76 for predicting no change", "least_change_taken_as_resolved": "0.95 eV"}, "conduction offset": {"bar": "missed, with a mean error in a change of 0.70 eV, against a bar of 0.35 and 1.42 for predicting no change", "least_change_taken_as_resolved": "0.95 eV"}}}, "warnings": ["Nothing tests how far the two crystals would react in time, or whether this interface could be grown. Other faces, endings or oxygen contents can give very different values."], "substrate": {"formula": "AlTaO4", "space_group": "Pbcn", "lattice_lengths_A": [4.462, 11.259, 4.749], "face": "(010)", "cells_in_the_ending": 1, "outer_planes_before_relaxing": "AlO₂, TaO₂ at 1.4 Å, TaO₂ at 2.9 Å", "on_the_relaxed_bare_face": "each element's outermost atom lies at a depth of 0.0 Å for O, 0.4 Å for Al and 1.2 Å for Ta", "hse06_gap_eV": 4.98, "r2scan_rvv10_gap_without_spin_orbit_coupling_eV": 3.94, "spin_orbit_coupling_included": true, "bare_ionisation_energy_eV": 7.74, "bare_electron_affinity_eV": 2.75}, "film": {"formula": "BaMg2Sb2", "space_group": "P-3m1", "lattice_lengths_A": [4.776, 4.776, 8.149], "face": "(10-11)", "cells_in_the_ending": 1, "outer_planes_before_relaxing": "Mg, BaSb at 1.0 Å, Sb at 1.3 Å, Mg at 2.1 Å", "on_the_relaxed_bare_face": "each element's outermost atom lies at a depth of 0.0 Å for Mg, 0.3 Å for Sb and 0.6 Å for Ba", "note": "The lattice lengths are the unstrained crystal's, and the bare levels the strained film's.", "hse06_gap_eV": 1.17, "r2scan_rvv10_gap_without_spin_orbit_coupling_eV": 1.16, "spin_orbit_coupling_included": true, "bare_ionisation_energy_eV": 3.75, "bare_electron_affinity_eV": 2.59}, "fit": "2 cells of BaMg₂Sb₂(10-11) on 4 of AlTaO₄(010), with [1-210] along [001], in 84.8 Å² and 252 atoms; the film is strained by −0.6% and −2.3% in the plane and +0.7% along its normal", "values": {"valence_offset_eV": 3.76, "conduction_offset_eV": -0.06, "work_of_separation_J_per_m2": 0.99, "shortest_distance_across_A": 1.96, "interface_dipole_eV": -0.22, "alignment": "between types I and II, as the two conduction edges are nearly level"}, "standard_errors": {}, "definitions": {"valence_offset_eV": "The film's valence edge less the substrate's.", "conduction_offset_eV": "The film's conduction edge less the substrate's.", "work_of_separation_J_per_m2": "The energy to part the interface into two relaxed slabs, with the film still strained.", "shortest_distance_across_A": "The shortest distance between an atom of the substrate and one of the film.", "interface_dipole_eV": "How far joining raises the film's levels against the substrate's, from where a common vacuum level puts them."}, "search": ["the learned potential PET-MAD, with D3's dispersion, relaxed 32 placings, and has a work of separation of 1.12 J/m² for this one", "AlTaO₄ ends, before relaxing and in one cell of its face, in AlO₂, TaO₂ at 1.4 Å, TaO₂ at 2.9 Å", "BaMg₂Sb₂ ends, before relaxing and in one cell of its face, in Mg, BaSb at 1.0 Å, Sb at 1.3 Å, Mg at 2.1 Å"], "other_endings": [], "bonding": "shortest distance across 1.96 Å (Mg–O, the film's atom first); contacts within 1.17 times their covalent radii and 0.7 Å of both atoms' shortest: Mg–O 3.5 per nm² at 1.96–2.22 Å, Ba–O 3.5 per nm² at 2.65–3.05 Å, Sb–Al 3.5 per nm² at 2.81–3.00 Å", "structure": {"cell_A": [[0.0, 4.749, 0.0], [-17.85, 0.0, 0.0], [0.0, 0.0, 57.6]], "symbols": "O O Al Ta O O O O Ta Al O O O O Al Ta O O O O Ta Al O O O O Al Ta O O O O Ta Al O O O O Al Ta O O O O Ta Al O O O O Al Ta O O O O Ta Al O O O O Al Ta O O O O Ta Al O O O O Al Ta O O O O Ta Al O O O O Al Ta O O O O Ta Al O O O O Al Ta O O O O Ta Al O O O O Al Ta O O O O Ta Al O O O O Al Ta O O O O Ta Al O O O O Al Ta O O O O Ta Al O O O O Al Ta O O O O Ta Al O O O O Al Ta O O O O Ta Al O O O O Al Ta O O O O Ta Al O O O O Al Ta O O O O Ta Al O O Mg Sb Ba Sb Mg Mg Sb Ba Sb Mg Mg Sb Ba Sb Mg Mg Sb Ba Sb Mg Mg Sb Ba Sb Mg Mg Sb Ba Sb Mg Mg Sb Ba Sb Mg Mg Sb Ba Sb Mg Mg Sb Ba Sb Mg Mg Sb Ba Sb Mg Mg Sb Ba Sb Mg Mg Sb Ba Sb Mg", "substrate_atoms": 192, "positions_from_the_learned_potential_A": [[-12.21, 4.62, 7.16], [-10.1, 2.5, 7.16], [-13.39, 1.19, 7.52], [-11.16, 3.56, 8.34], [-12.42, 2.09, 8.7], [-9.89, 0.29, 8.7], [-12.15, 4.4, 10.08], [-10.16, 2.72, 10.08], [-13.39, 1.19, 10.38], [-11.16, 3.56, 11.45], [-12.2, 2.02, 11.59], [-10.11, 0.36, 11.59], [-10.12, 2.74, 12.87], [-12.19, 4.39, 12.87], [-11.16, 1.19, 12.95], [-13.39, 3.56, 14.12], [-10.15, 0.39, 14.33], [-12.17, 1.99, 14.33], [-9.94, 2.76, 15.74], [-12.38, 4.36, 15.74], [-11.16, 1.19, 15.96], [-13.39, 3.56, 17.12], [-9.96, 0.36, 17.21], [-12.35, 2.01, 17.21], [-12.35, 4.39, 18.5], [-9.96, 2.74, 18.5], [-13.39, 1.19, 18.58], [-11.16, 3.56, 19.75], [-12.38, 1.99, 19.96], [-9.94, 0.39, 19.96], [-12.17, 4.36, 21.37], [-10.15, 2.76, 21.37], [-13.39, 1.19, 21.59], [-11.16, 3.56, 22.75], [-12.19, 2.01, 22.84], [-10.12, 0.36, 22.84], [-10.11, 2.75, 24.17], [-12.2, 4.4, 24.15], [-11.16, 1.2, 24.22], [-13.38, 3.57, 25.37], [-10.17, 0.38, 25.64], [-12.15, 2.06, 25.62], [-9.84, 2.69, 27.08], [-12.46, 4.53, 27.01], [-11.1, 1.19, 27.3], [-13.36, 3.72, 28.3], [-10.12, 0.19, 28.5], [-12.14, 2.34, 28.53], [-7.74, 4.62, 7.16], [-5.64, 2.5, 7.16], [-8.92, 1.19, 7.52], [-6.69, 3.56, 8.34], [-7.96, 2.09, 8.7], [-5.43, 0.29, 8.7], [-7.69, 4.4, 10.08], [-5.7, 2.72, 10.08], [-8.93, 1.19, 10.38], [-6.69, 3.56, 11.45], [-7.74, 2.02, 11.59], [-5.65, 0.36, 11.59], [-5.66, 2.74, 12.87], [-7.73, 4.39, 12.87], [-6.69, 1.19, 12.95], [-8.93, 3.56, 14.12], [-5.68, 0.39, 14.33], [-7.7, 1.99, 14.33], [-5.47, 2.76, 15.74], [-7.91, 4.36, 15.74], [-6.69, 1.19, 15.96], [-8.93, 3.56, 17.12], [-5.5, 0.36, 17.21], [-7.89, 2.01, 17.21], [-7.89, 4.39, 18.5], [-5.5, 2.74, 18.5], [-8.93, 1.19, 18.58], [-6.69, 3.56, 19.75], [-7.91, 1.99, 19.96], [-5.47, 0.39, 19.96], [-7.7, 4.36, 21.37], [-5.68, 2.76, 21.37], [-8.93, 1.19, 21.59], [-6.69, 3.56, 22.75], [-7.73, 2.01, 22.84], [-5.66, 0.36, 22.84], [-5.66, 2.72, 24.14], [-7.74, 4.38, 24.16], [-6.7, 1.18, 24.21], [-8.91, 3.55, 25.4], [-5.69, 0.34, 25.59], [-7.69, 1.99, 25.62], [-5.38, 2.64, 27.04], [-7.97, 4.39, 27.09], [-6.68, 1.15, 27.28], [-8.91, 3.51, 28.41], [-5.66, 0.12, 28.52], [-7.64, 2.14, 28.54], [-3.28, 4.62, 7.16], [-1.18, 2.5, 7.16], [-4.46, 1.19, 7.52], [-2.23, 3.56, 8.34], [-3.5, 2.09, 8.7], [-0.96, 0.29, 8.7], [-3.22, 4.4, 10.08], [-1.24, 2.72, 10.08], [-4.46, 1.19, 10.38], [-2.23, 3.56, 11.45], [-3.27, 2.02, 11.59], [-1.19, 0.36, 11.59], [-1.19, 2.74, 12.87], [-3.27, 4.39, 12.87], [-2.23, 1.19, 12.95], [-4.46, 3.56, 14.12], [-1.22, 0.39, 14.33], [-3.24, 1.99, 14.33], [-1.01, 2.76, 15.74], [-3.45, 4.36, 15.74], [-2.23, 1.19, 15.96], [-4.46, 3.56, 17.12], [-1.04, 0.36, 17.21], [-3.42, 2.01, 17.21], [-3.42, 4.39, 18.5], [-1.04, 2.74, 18.5], [-4.46, 1.19, 18.58], [-2.23, 3.56, 19.75], [-3.45, 1.99, 19.96], [-1.01, 0.39, 19.96], [-3.24, 4.36, 21.37], [-1.22, 2.76, 21.37], [-4.46, 1.19, 21.59], [-2.23, 3.56, 22.75], [-3.27, 2.01, 22.84], [-1.19, 0.36, 22.84], [-1.19, 2.73, 24.13], [-3.28, 4.36, 24.14], [-2.25, 1.18, 24.16], [-4.48, 3.56, 25.37], [-1.23, 0.35, 25.54], [-3.23, 1.95, 25.58], [-0.94, 2.66, 27.01], [-3.5, 4.33, 27.03], [-2.22, 1.14, 27.13], [-4.43, 3.46, 28.35], [-1.33, 0.09, 28.53], [-3.22, 2.0, 28.46], [-16.67, 4.62, 7.16], [-14.57, 2.5, 7.16], [-17.85, 1.19, 7.52], [-15.62, 3.56, 8.34], [-16.89, 2.09, 8.7], [-14.35, 0.29, 8.7], [-16.61, 4.4, 10.08], [-14.63, 2.72, 10.08], [-0.0, 1.19, 10.38], [-15.62, 3.56, 11.45], [-16.66, 2.02, 11.59], [-14.58, 0.36, 11.59], [-14.58, 2.74, 12.87], [-16.66, 4.39, 12.87], [-15.62, 1.19, 12.95], [0.0, 3.56, 14.12], [-14.61, 0.39, 14.33], [-16.63, 1.99, 14.33], [-14.4, 2.76, 15.74], [-16.84, 4.36, 15.74], [-15.62, 1.19, 15.96], [0.0, 3.56, 17.12], [-14.43, 0.36, 17.21], [-16.81, 2.01, 17.21], [-16.81, 4.39, 18.5], [-14.43, 2.74, 18.5], [0.0, 1.19, 18.58], [-15.62, 3.56, 19.75], [-16.84, 1.99, 19.96], [-14.4, 0.39, 19.96], [-16.63, 4.36, 21.37], [-14.61, 2.76, 21.37], [0.0, 1.19, 21.59], [-15.62, 3.56, 22.75], [-16.66, 2.01, 22.84], [-14.58, 0.36, 22.84], [-14.58, 2.75, 24.15], [-16.66, 4.4, 24.13], [-15.6, 1.19, 24.21], [-17.83, 3.55, 25.32], [-14.65, 0.4, 25.64], [-16.6, 2.04, 25.6], [-14.32, 2.73, 27.1], [-16.98, 4.52, 27.01], [-15.65, 1.26, 27.29], [-0.04, 3.61, 28.24], [-14.71, 0.19, 28.49], [-16.66, 2.33, 28.58], [-1.8, 2.81, 50.44], [-0.4, 0.43, 50.05], [-15.73, 2.81, 49.82], [-4.36, 2.81, 49.53], [-3.0, 0.43, 48.63], [-17.82, 0.43, 47.17], [-16.42, 2.81, 46.35], [-4.98, 2.81, 46.06], [-2.47, 0.43, 45.81], [-1.09, 2.8, 44.97], [-15.97, 2.82, 43.45], [-5.66, 2.82, 42.61], [-3.15, 0.43, 42.35], [-0.64, 2.8, 42.1], [-17.11, 0.42, 41.25], [-5.22, 2.82, 39.74], [-3.83, 0.44, 38.89], [-1.32, 2.81, 38.63], [-16.66, 0.43, 38.38], [-6.35, 0.42, 37.54], [-3.39, 0.45, 36.02], [-2.0, 2.82, 35.18], [-17.34, 0.38, 34.92], [-5.93, 0.54, 34.69], [-4.55, 2.95, 33.88], [-1.44, 2.75, 32.35], [-0.06, 0.28, 31.58], [-6.52, 0.73, 30.93], [-3.99, 3.2, 31.11], [-2.48, 0.8, 30.12], [-10.72, 0.43, 50.44], [-9.33, 2.81, 50.05], [-6.81, 0.43, 49.82], [-13.28, 0.43, 49.53], [-11.93, 2.81, 48.63], [-8.89, 2.81, 47.17], [-7.49, 0.43, 46.35], [-13.91, 0.43, 46.06], [-11.39, 2.8, 45.81], [-10.01, 0.42, 44.97], [-7.05, 0.45, 43.45], [-14.59, 0.44, 42.61], [-12.08, 2.81, 42.35], [-9.57, 0.43, 42.1], [-8.18, 2.8, 41.25], [-14.14, 0.45, 39.74], [-12.76, 2.82, 38.89], [-10.25, 0.43, 38.63], [-7.74, 2.8, 38.38], [-15.28, 2.8, 37.54], [-12.31, 2.82, 36.02], [-10.93, 0.44, 35.18], [-8.42, 2.87, 34.82], [-14.84, 2.71, 34.71], [-13.49, 0.31, 33.89], [-10.42, 0.43, 32.31], [-9.06, 2.97, 31.33], [-15.56, 2.56, 31.03], [-12.99, 0.08, 31.12], [-11.65, 2.46, 30.43]], "relaxed_positions_A": [[-12.21, 4.62, 7.16], [-10.1, 2.5, 7.16], [-13.39, 1.19, 7.52], [-11.16, 3.56, 8.34], [-12.42, 2.09, 8.7], [-9.89, 0.29, 8.7], [-12.15, 4.4, 10.08], [-10.16, 2.72, 10.08], [-13.39, 1.19, 10.38], [-11.16, 3.56, 11.45], [-12.2, 2.02, 11.59], [-10.11, 0.36, 11.59], [-10.12, 2.74, 12.87], [-12.19, 4.39, 12.87], [-11.16, 1.19, 12.95], [-13.39, 3.56, 14.12], [-10.15, 0.39, 14.33], [-12.17, 1.99, 14.33], [-9.94, 2.76, 15.74], [-12.38, 4.36, 15.74], [-11.16, 1.19, 15.96], [-13.39, 3.56, 17.12], [-9.96, 0.36, 17.21], [-12.35, 2.01, 17.21], [-12.35, 4.39, 18.5], [-9.96, 2.74, 18.5], [-13.39, 1.19, 18.58], [-11.16, 3.56, 19.75], [-12.38, 1.99, 19.96], [-9.94, 0.39, 19.96], [-12.17, 4.36, 21.37], [-10.15, 2.76, 21.37], [-13.39, 1.19, 21.59], [-11.16, 3.56, 22.75], [-12.19, 2.01, 22.84], [-10.12, 0.36, 22.84], [-10.11, 2.75, 24.14], [-12.2, 4.4, 24.13], [-11.16, 1.2, 24.25], [-13.39, 3.57, 25.37], [-10.16, 0.38, 25.62], [-12.15, 2.05, 25.6], [-9.84, 2.69, 27.06], [-12.45, 4.51, 27.0], [-11.11, 1.19, 27.29], [-13.36, 3.71, 28.31], [-10.11, 0.19, 28.48], [-12.15, 2.31, 28.52], [-7.74, 4.62, 7.16], [-5.64, 2.5, 7.16], [-8.92, 1.19, 7.52], [-6.69, 3.56, 8.34], [-7.96, 2.09, 8.7], [-5.43, 0.29, 8.7], [-7.69, 4.4, 10.08], [-5.7, 2.72, 10.08], [-8.93, 1.19, 10.38], [-6.69, 3.56, 11.45], [-7.74, 2.02, 11.59], [-5.65, 0.36, 11.59], [-5.66, 2.74, 12.87], [-7.73, 4.39, 12.87], [-6.69, 1.19, 12.95], [-8.93, 3.56, 14.12], [-5.68, 0.39, 14.33], [-7.7, 1.99, 14.33], [-5.47, 2.76, 15.74], [-7.91, 4.36, 15.74], [-6.69, 1.19, 15.96], [-8.93, 3.56, 17.12], [-5.5, 0.36, 17.21], [-7.89, 2.01, 17.21], [-7.89, 4.39, 18.5], [-5.5, 2.74, 18.5], [-8.93, 1.19, 18.58], [-6.69, 3.56, 19.75], [-7.91, 1.99, 19.96], [-5.47, 0.39, 19.96], [-7.7, 4.36, 21.37], [-5.68, 2.76, 21.37], [-8.93, 1.19, 21.59], [-6.69, 3.56, 22.75], [-7.73, 2.01, 22.84], [-5.66, 0.36, 22.84], [-5.66, 2.73, 24.12], [-7.74, 4.38, 24.14], [-6.7, 1.19, 24.23], [-8.91, 3.55, 25.4], [-5.7, 0.34, 25.58], [-7.7, 1.99, 25.61], [-5.39, 2.64, 27.01], [-7.97, 4.38, 27.07], [-6.68, 1.14, 27.28], [-8.92, 3.49, 28.41], [-5.66, 0.11, 28.51], [-7.64, 2.14, 28.51], [-3.28, 4.62, 7.16], [-1.18, 2.5, 7.16], [-4.46, 1.19, 7.52], [-2.23, 3.56, 8.34], [-3.5, 2.09, 8.7], [-0.96, 0.29, 8.7], [-3.22, 4.4, 10.08], [-1.24, 2.72, 10.08], [-4.46, 1.19, 10.38], [-2.23, 3.56, 11.45], [-3.27, 2.02, 11.59], [-1.19, 0.36, 11.59], [-1.19, 2.74, 12.87], [-3.27, 4.39, 12.87], [-2.23, 1.19, 12.95], [-4.46, 3.56, 14.12], [-1.22, 0.39, 14.33], [-3.24, 1.99, 14.33], [-1.01, 2.76, 15.74], [-3.45, 4.36, 15.74], [-2.23, 1.19, 15.96], [-4.46, 3.56, 17.12], [-1.04, 0.36, 17.21], [-3.42, 2.01, 17.21], [-3.42, 4.39, 18.5], [-1.04, 2.74, 18.5], [-4.46, 1.19, 18.58], [-2.23, 3.56, 19.75], [-3.45, 1.99, 19.96], [-1.01, 0.39, 19.96], [-3.24, 4.36, 21.37], [-1.22, 2.76, 21.37], [-4.46, 1.19, 21.59], [-2.23, 3.56, 22.75], [-3.27, 2.01, 22.84], [-1.19, 0.36, 22.84], [-1.18, 2.74, 24.12], [-3.28, 4.37, 24.12], [-2.24, 1.18, 24.18], [-4.47, 3.56, 25.37], [-1.23, 0.36, 25.53], [-3.23, 1.96, 25.56], [-0.92, 2.68, 27.04], [-3.52, 4.35, 27.01], [-2.21, 1.16, 27.14], [-4.44, 3.46, 28.34], [-1.36, 0.11, 28.51], [-3.24, 2.03, 28.43], [-16.67, 4.62, 7.16], [-14.57, 2.5, 7.16], [-17.85, 1.19, 7.52], [-15.62, 3.56, 8.34], [-16.89, 2.09, 8.7], [-14.35, 0.29, 8.7], [-16.61, 4.4, 10.08], [-14.63, 2.72, 10.08], [-0.0, 1.19, 10.38], [-15.62, 3.56, 11.45], [-16.66, 2.02, 11.59], [-14.58, 0.36, 11.59], [-14.58, 2.74, 12.87], [-16.66, 4.39, 12.87], [-15.62, 1.19, 12.95], [0.0, 3.56, 14.12], [-14.61, 0.39, 14.33], [-16.63, 1.99, 14.33], [-14.4, 2.76, 15.74], [-16.84, 4.36, 15.74], [-15.62, 1.19, 15.96], [0.0, 3.56, 17.12], [-14.43, 0.36, 17.21], [-16.81, 2.01, 17.21], [-16.81, 4.39, 18.5], [-14.43, 2.74, 18.5], [0.0, 1.19, 18.58], [-15.62, 3.56, 19.75], [-16.84, 1.99, 19.96], [-14.4, 0.39, 19.96], [-16.63, 4.36, 21.37], [-14.61, 2.76, 21.37], [0.0, 1.19, 21.59], [-15.62, 3.56, 22.75], [-16.66, 2.01, 22.84], [-14.58, 0.36, 22.84], [-14.57, 2.75, 24.13], [-16.66, 4.4, 24.12], [-15.6, 1.19, 24.24], [-17.84, 3.56, 25.35], [-14.64, 0.39, 25.63], [-16.61, 2.04, 25.59], [-14.32, 2.74, 27.08], [-16.98, 4.53, 27.03], [-15.65, 1.27, 27.3], [-0.02, 3.65, 28.33], [-14.69, 0.21, 28.48], [-16.64, 2.32, 28.57], [-1.82, 2.7, 50.41], [-0.43, 0.32, 50.02], [-15.76, 2.7, 49.78], [-4.39, 2.7, 49.49], [-3.03, 0.32, 48.59], [-17.84, 0.32, 47.14], [-16.44, 2.7, 46.32], [-5.01, 2.7, 46.03], [-2.5, 0.32, 45.78], [-1.11, 2.69, 44.94], [-16.0, 2.71, 43.42], [-5.69, 2.71, 42.57], [-3.18, 0.33, 42.32], [-0.67, 2.69, 42.06], [-17.14, 0.32, 41.22], [-5.25, 2.71, 39.7], [-3.86, 0.33, 38.86], [-1.35, 2.7, 38.6], [-16.69, 0.32, 38.35], [-6.38, 0.32, 37.51], [-3.42, 0.34, 35.99], [-2.03, 2.71, 35.14], [-17.36, 0.27, 34.89], [-5.96, 0.44, 34.63], [-4.59, 2.85, 33.87], [-1.45, 2.61, 32.34], [-0.04, 0.08, 31.43], [-6.52, 0.68, 30.95], [-4.0, 3.15, 31.09], [-2.53, 0.76, 30.11], [-10.75, 0.32, 50.41], [-9.36, 2.7, 50.02], [-6.83, 0.32, 49.78], [-13.31, 0.32, 49.49], [-11.96, 2.7, 48.59], [-8.92, 2.7, 47.14], [-7.52, 0.32, 46.32], [-13.93, 0.33, 46.03], [-11.42, 2.69, 45.78], [-10.04, 0.32, 44.94], [-7.07, 0.34, 43.42], [-14.61, 0.33, 42.57], [-12.11, 2.7, 42.32], [-9.59, 0.32, 42.06], [-8.21, 2.69, 41.22], [-14.17, 0.34, 39.7], [-12.79, 2.71, 38.86], [-10.28, 0.33, 38.6], [-7.77, 2.69, 38.35], [-15.31, 2.69, 37.51], [-12.34, 2.71, 35.99], [-10.96, 0.33, 35.14], [-8.44, 2.76, 34.85], [-14.88, 2.6, 34.65], [-13.52, 0.2, 33.88], [-10.41, 0.34, 32.33], [-9.05, 2.92, 31.29], [-15.52, 2.4, 31.03], [-12.98, -0.0, 31.1], [-11.64, 2.39, 30.42]], "largest_force_eV_per_A": 0.057}, "run_times": ["structure search with the learned potential PET-MAD and D3 (252 atoms): 634 s on 16 vCPUs (AMD EPYC).", "r²SCAN+rVV10 potentials and edges of a bulk crystal in our DFT code, 2 runs (5 to 24 atoms): 6 to 7 s each on 16 vCPUs (AMD EPYC).", "HSE06 band edges of a bulk crystal in our DFT code (24 atoms): 12 s on 60 vCPUs (AMD EPYC).", "HSE06 band edges of a bulk crystal in our DFT code (5 atoms): 8 s on 16 vCPUs (AMD EPYC).", "r²SCAN+rVV10 relaxation of a slab in our DFT code, 3 runs (60 to 252 atoms): 81 to 2,439 s each on 16 vCPUs (AMD EPYC).", "r²SCAN+rVV10 single point of a slab in our DFT code (252 atoms): 260 s on 60 vCPUs (Intel Xeon).", "r²SCAN+rVV10 single point of a slab in our DFT code, 2 runs (60 to 192 atoms): 80 to 202 s each on 16 vCPUs (AMD EPYC)."]}